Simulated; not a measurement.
{"formula": "La8Si5Sb", "space_group": "I-4", "property": "magnetic ground state among collinear orders", "method": {"name": "r²SCAN", "program": "dft", "known_error": "On metals with no moment on V to Ni or in an f shell in our tests, it told rightly whether a magnet has a net moment or is an antiferromagnet in 4 of 7, gave moments to 7 of 18 that have no magnetic order, and made weak magnets' moments several times too large. Its competing phases and elements may have used any of our builds. Put on one zero, their energies agreed within 0.13 meV per atom in nine of ten, but about one magnetic run in fifty ended in another state."}, "notes": ["The values leave out spin–orbit coupling."], "structure": {"cell": {"a": 9.427, "c": 9.383}, "sites": [["La", "8g", 0.0657, 0.3134, 0.9373], ["La", "8g", 0.0695, 0.1723, 0.3115], ["Si", "2a", 0, 0, 0], ["Si", "8g", 0.1263, 0.2492, 0.6242], ["Sb", "2c", 0, 0.5, 0.25]], "relaxed_in": "r²SCAN", "starting_structure": "a guess, made by putting other elements into another crystal's structure, and relaxing or resizing it with learned potentials"}, "values": {"magnetic_order": "none", "kind_of_order_is_decided_in_this_method": true, "net_moment_μB_per_formula_unit": 0.0}, "ground_state": {"method": "r²SCAN", "program": "dft", "energy_above_hull_meV_per_atom": 4}, "notes_on_the_results": {"notes": ["No lower state came from starting with parallel spins."]}}